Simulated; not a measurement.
{"series": "Crystals of N and Ta", "what_changes": "the composition, and with it the structure", "about": "These values are gathered from the members' own records, and the series may have further members that aren't given here. A pair of members is compared in the methods that have both. The methods disagree on it if two put it in opposite orders, each by more than any stated margin, and it's otherwise too close to tell if one is within that margin. Signs are counted likewise. A percentage is null where the mean size is within the margin. Agreement between methods doesn't show that they're right.", "quantities": [{"quantity": "the static energy of formation from the elements, in eV an atom", "methods_and_checks": ["Plane-wave PAW DFT, with no Hubbard U or spin–orbit coupling. rev-vdW-DF2 made the structures, and the other functionals are single points on those. Each energy had a search for lower electronic states, and is extrapolated to no smearing. optB88-vdW is close kin to rev-vdW-DF2, so their agreement shows little, and RPBE has no dispersion, which leaves layered and molecular crystals strained or unbound. N is counted from the free molecule. This sort of solid hasn't been checked against measurements here."], "members": [{"member": "Ta3N5 in Cmcm (63)", "rev-vdW-DF2": -1.164, "r²SCAN+rVV10": -1.309, "optB88-vdW": -1.232, "RPBE": -0.882}, {"member": "Ta4N5 in I4/m (87)", "rev-vdW-DF2": -1.235, "r²SCAN+rVV10": -1.329, "optB88-vdW": -1.266, "RPBE": -0.895}, {"member": "Ta5N6 in P6_3/mcm (193)", "rev-vdW-DF2": -1.275, "r²SCAN+rVV10": -1.373, "optB88-vdW": -1.297, "RPBE": -0.931}, {"member": "TaN in P-62m (189)", "rev-vdW-DF2": -1.317, "r²SCAN+rVV10": -1.423, "optB88-vdW": -1.334, "RPBE": -0.985}, {"member": "Ta2N in P-31m (162)", "rev-vdW-DF2": -1.013, "r²SCAN+rVV10": -1.082, "optB88-vdW": -1.005, "RPBE": -0.786}], "agreement": {"margin": 0.01, "all methods": {"on_each_member's_sign": {"agree": 5, "disagree": 0}, "on_each_pair's_order": {"agree": 10, "disagree": 0}}, "r²SCAN+rVV10 against rev-vdW-DF2": {"on_each_member's_sign": {"agree": 5, "disagree": 0}, "on_each_pair's_order": {"agree": 10, "disagree": 0}, "mean_difference": -0.102, "mean_absolute_difference_as_percent_of_the_mean_size": 8.5, "mean_absolute_difference_in_changes_between_members_as_percent_of_their_mean_size": 22.8}, "optB88-vdW against rev-vdW-DF2": {"on_each_member's_sign": {"agree": 5, "disagree": 0}, "on_each_pair's_order": {"agree": 10, "disagree": 0}, "mean_difference": -0.026, "mean_absolute_difference_as_percent_of_the_mean_size": 2.4, "mean_absolute_difference_in_changes_between_members_as_percent_of_their_mean_size": 23.1}, "RPBE against rev-vdW-DF2": {"on_each_member's_sign": {"agree": 5, "disagree": 0}, "on_each_pair's_order": {"agree": 10, "disagree": 0}, "mean_difference": 0.305, "mean_absolute_difference_as_percent_of_the_mean_size": 25.4, "mean_absolute_difference_in_changes_between_members_as_percent_of_their_mean_size": 40.6}}}]}